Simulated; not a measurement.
{"material": "Pmmn Cu₃Al(001) on Pnna GeAsSe(001)", "family": "metals on semiconductors and insulators", "design": {"substrate": "GeAsSe", "film": "Cu3Al", "fit": 1}, "method": "One abrupt interface between two stoichiometric slabs in vacuum, at 0 K, with the film strained to the substrate. Indices are on the axes of each space group's standard setting. Each crystal was relaxed beforehand in r²SCAN+rVV10 in VASP. The learned potential PET-MAD ranked its faces and endings, and with D3 chose the arrangement, and but for magnetic metals and some other magnets set the film's thinning and inner displacements and each slab's far face, which DFT holds as they are. r²SCAN+rVV10 in our DFT code (PAW, 480 eV, dipole correction) relaxed up to 6 Å on each side of the interface, and the same atoms of each slab alone, for up to three pairs of endings. The values are those of the pair with the highest work of separation less the cost of its two cuts, which is the potential's less what the bare slabs gain in DFT. Band edges are those of the unstrained bulk crystals in HSE06, plus any spin–orbit shift from r²SCAN in VASP, lined up by the atoms' potentials in each slab's middle, and followed to the interface along any field there.", "check_against_measurements": {"summary": "The barriers were compared with published measurements on 249 pairs, whatever face was measured and with a pair's two barriers related by its measured gap, and were 0.45 eV off for electrons and 0.53 for holes (root mean square), with the largest misses on wide gaps. Their differences between two substrates under one metal beat predicting none, though for electrons only narrowly without the gaps of over 5 eV, but those between two metals on one substrate didn't: they were 0.44 eV off against 0.38, though 70% of those measured at 0.2 eV or more had the right sign. The works were compared with those of 62 pairs, mostly from liquid drops on ceramics or glass and then raised by 28% (the median by which the solid metals' calculated surface energies exceed their liquids' measured surface tensions), and were 0.76 J/m² too high on average, most of all on nitrides, SiC and diamond, and their differences were worse than predicting none (1.04 against 0.54 J/m²). The dipole is unchecked. Where two metals' barriers were calculated to differ by 0.65 eV or more, the measured difference was typically a third of that, so a ranking of metals is the calculation's, and may not hold in real contacts. The 25 electron barriers that were calculated at 0.6 eV or less, with 1.5 eV or more for holes, were 0.5 eV too low on average. About a fifth of the library was added after this comparison: most of its magnets, ordered alloys and semimetals, every crystal of over 24 atoms, and those with Pr, Nd or a noble gas. Eleven electron barriers with those metals, seven of them Cr's, were then 0.77 eV off, or 0.43 without Cr on BN, which was 2.2 eV too low. Three more were stopped unfinished.", "properties": {"electron barrier": {"bar": "missed, with an error in a change of substrate of 0.63 eV, against a bar of 0.40 and 1.31 for predicting no change", "least_change_taken_as_resolved": "0.65 eV"}, "hole barrier": {"bar": "missed, with an error in a change of substrate of 0.80 eV, against a bar of 0.40 and 1.71 for predicting no change", "least_change_taken_as_resolved": "0.8 eV"}}, "failed": {"a barrier's change between two metals on one substrate": "an error of 0.44 eV, against a bar of 0.40 and 0.38 for predicting no change", "work of separation": "an error in a change of 1.04 J/m², against a bar of 0.45 and 0.54 for predicting no change"}}, "known_limit": "Against measurements of liquid metals on crystals with a gap, this method's works of separation did worse than predicting no change. They are those of ideal, clean faces, and can be many times the measured ones, above all on diamond, SiC and nitrides.", "warnings": ["Nothing tests how far the two crystals would react in time, or whether this interface could be grown. Other faces, endings or oxygen contents can give very different values."], "substrate": {"formula": "GeAsSe", "space_group": "Pnna", "lattice_lengths_A": [5.091, 10.189, 11.843], "face": "(001)", "cells_in_the_ending": 1, "outer_planes_before_relaxing": "As₂Se₂, Ge₃ at 1.6 Å, Ge at 1.8 Å", "on_the_relaxed_bare_face": "each element's outermost atom lies at a depth of 0.0 Å for Se, 0.3 Å for As and 1.5 Å for Ge", "hse06_gap_eV": 2.28, "r2scan_rvv10_gap_without_spin_orbit_coupling_eV": 1.83, "spin_orbit_coupling_included": true, "bare_ionisation_energy_eV": 6.04, "bare_electron_affinity_eV": 3.76}, "film": {"formula": "Cu3Al", "space_group": "Pmmn", "lattice_lengths_A": [4.175, 5.096, 4.498], "face": "(001)", "cells_in_the_ending": 1, "outer_planes_before_relaxing": "Cu₂, CuAl at 0.8 Å, CuAl at 2.3 Å", "on_the_relaxed_bare_face": "each element's outermost atom lies at a depth of 0.0 Å for Cu and 0.6 Å for Al", "note": "The lattice lengths are the unstrained crystal's, and the bare levels the strained film's.", "bare_work_function_eV": 4.8}, "fit": "5 cells of Cu₃Al(001) on 2 of GeAsSe(001), with [010] along [100], in 103.7 Å² and 216 atoms; the film is strained by −0.1% and −2.4% in the plane and +1.1% along its normal", "values": {"electron_barrier_eV": 0.78, "hole_barrier_eV": 1.49, "work_of_separation_J_per_m2": 0.62, "shortest_distance_across_A": 2.41, "interface_dipole_eV": 0.26}, "standard_errors": {}, "definitions": {"electron_barrier_eV": "The substrate's conduction edge less the Fermi level.", "hole_barrier_eV": "The Fermi level less the substrate's valence edge.", "work_of_separation_J_per_m2": "The energy to part the interface into two relaxed slabs, with the film still strained.", "shortest_distance_across_A": "The shortest distance between an atom of the substrate and one of the film.", "interface_dipole_eV": "How far joining raises the film's levels against the substrate's, from where a common vacuum level puts them."}, "search": ["the learned potential PET-MAD, with D3's dispersion, relaxed 32 placings of 2 pairs of endings, and has a work of separation of 0.91 J/m² for this one", "GeAsSe ends, before relaxing and in one cell of its face, in As₂Se₂, Ge₃ at 1.6 Å, Ge at 1.8 Å", "Cu₃Al ends, before relaxing and in one cell of its face, in Cu₂, CuAl at 0.8 Å, CuAl at 2.3 Å"], "other_endings": ["in the same DFT with Cu₃Al ending in CuAl, Cu₂ at 0.8 Å, Cu₂ at 2.2 Å, which ranks 0.06 J/m² behind: electron barrier 0.85 eV, hole barrier 1.43 eV, dipole −0.13 eV and work of separation 0.55 J/m², with a bare work function of 4.49 eV for Cu₃Al and Cu–Se nearest across (its joined cell's furthest atom, of Se, moved 1.75 Å; less sure, for a rearranged joined cell and the start of a reaction or of mixing)"], "bonding": "shortest distance across 2.41 Å (Cu–Se, the film's atom first); contacts within 1.17 times their covalent radii and 0.7 Å of both atoms' shortest: Cu–Se 5.8 per nm² at 2.41–2.91 Å, Cu–As 3.9 per nm² at 2.41–2.52 Å", "structure": {"cell_A": [[5.091, 0.0, 0.0], [0.0, 20.378, 0.0], [0.0, 0.0, 50.4]], "symbols": "Se Se As As Ge Ge Ge Ge As As Se Se Se Se As As Ge Ge Ge Ge As As Se Se Se Se As As Ge Ge Ge Ge As As Se Se Se Se As As Ge Ge Ge Ge As As Se Se Se Se As As Ge Ge Ge Ge As As Se Se Se Se As As Ge Ge Ge Ge As As Se Se Se Se As As Ge Ge Ge Ge As As Se Se Se Se As As Ge Ge Ge Ge As As Se Se Cu Cu Cu Al Al Cu Cu Cu Cu Cu Cu Al Al Cu Cu Cu Cu Cu Cu Al Al Cu Cu Cu Cu Cu Cu Al Al Cu Cu Cu Cu Cu Cu Al Al Cu Cu Cu Cu Cu Cu Al Al Cu Cu Cu Cu Cu Cu Al Al Cu Cu Cu Cu Cu Cu Al Al Cu Cu Cu Cu Cu Cu Al Al Cu Cu Cu Cu Cu Cu Al Al Cu Cu Cu Cu Cu Cu Al Al Cu Cu Cu Cu Cu Cu Al Al Cu Cu Cu Cu Cu Cu Al Al Cu Cu Cu Cu Cu Cu Al Al Cu Cu Cu Cu Cu Cu Al Al Cu Cu Cu", "substrate_atoms": 96, "positions_from_the_learned_potential_A": [[4.74, 1.58, 7.7], [2.9, 8.61, 7.7], [0.4, 5.96, 7.97], [2.15, 4.23, 7.97], [3.82, 20.38, 9.18], [1.52, 7.64, 9.37], [1.03, 2.56, 9.37], [3.82, 5.1, 9.58], [0.41, 9.31, 10.78], [2.15, 0.88, 10.77], [4.72, 3.49, 11.05], [2.92, 6.7, 11.05], [0.36, 6.69, 13.68], [2.18, 3.5, 13.68], [4.69, 0.87, 13.91], [2.95, 9.32, 13.91], [1.27, 5.09, 15.16], [3.6, 2.55, 15.34], [4.04, 7.64, 15.34], [1.27, 0.0, 15.51], [4.69, 4.22, 16.76], [2.95, 5.97, 16.76], [0.36, 8.6, 17.0], [2.18, 1.59, 17.0], [4.73, 1.59, 19.6], [2.91, 8.6, 19.6], [0.4, 5.97, 19.83], [2.15, 4.22, 19.83], [3.82, 0.0, 21.08], [1.5, 7.64, 21.26], [1.05, 2.55, 21.26], [3.82, 5.09, 21.43], [0.4, 9.32, 22.68], [2.15, 0.87, 22.68], [4.73, 3.5, 22.92], [2.91, 6.69, 22.92], [0.32, 6.68, 25.44], [2.22, 3.55, 25.41], [4.63, 0.84, 25.66], [2.99, 9.36, 25.68], [1.27, 5.11, 26.91], [3.59, 2.54, 27.09], [4.03, 7.66, 27.12], [1.17, 20.31, 27.25], [4.71, 4.24, 28.54], [2.94, 5.92, 28.56], [0.62, 8.46, 28.69], [1.92, 1.74, 28.66], [4.74, 11.77, 7.7], [2.9, 18.8, 7.7], [0.4, 16.15, 7.97], [2.15, 14.42, 7.97], [3.82, 10.19, 9.18], [1.52, 17.83, 9.37], [1.03, 12.75, 9.37], [3.82, 15.28, 9.58], [0.41, 19.5, 10.78], [2.15, 11.07, 10.77], [4.72, 13.68, 11.05], [2.92, 16.89, 11.05], [0.36, 16.88, 13.68], [2.18, 13.69, 13.68], [4.69, 11.06, 13.91], [2.95, 19.51, 13.91], [1.27, 15.28, 15.16], [3.6, 12.74, 15.34], [4.04, 17.83, 15.34], [1.27, 10.19, 15.51], [4.69, 14.41, 16.76], [2.95, 16.16, 16.76], [0.36, 18.79, 17.0], [2.18, 11.78, 17.0], [4.73, 11.78, 19.6], [2.91, 18.79, 19.6], [0.4, 16.16, 19.83], [2.15, 14.41, 19.83], [3.82, 10.19, 21.08], [1.5, 17.83, 21.26], [1.05, 12.74, 21.26], [3.82, 15.28, 21.43], [0.4, 19.51, 22.68], [2.15, 11.06, 22.68], [4.73, 13.69, 22.92], [2.91, 16.88, 22.92], [0.41, 16.89, 25.8], [2.11, 13.69, 25.79], [4.75, 11.12, 25.68], [2.87, 19.46, 25.66], [1.26, 15.29, 27.32], [3.7, 12.69, 27.25], [3.9, 17.9, 27.26], [1.35, 10.26, 27.26], [4.64, 14.36, 28.83], [2.98, 16.23, 28.84], [4.98, 19.19, 29.08], [2.63, 11.42, 29.07], [2.49, 3.07, 42.7], [5.05, 3.07, 42.7], [1.22, 1.03, 42.06], [3.77, 1.03, 42.14], [1.22, 3.07, 40.53], [3.77, 3.07, 40.51], [2.5, 1.03, 39.8], [5.03, 1.03, 39.8], [2.5, 3.07, 38.32], [5.03, 3.07, 38.32], [1.22, 1.03, 37.58], [3.76, 1.03, 37.56], [1.22, 3.07, 36.1], [3.76, 3.07, 36.09], [2.49, 1.04, 35.33], [5.04, 1.03, 35.32], [2.5, 3.07, 33.88], [5.04, 3.07, 33.87], [1.23, 1.04, 33.11], [3.76, 1.04, 33.08], [1.25, 3.08, 31.63], [3.78, 3.07, 31.59], [2.52, 1.03, 30.87], [5.06, 1.01, 30.91], [2.49, 7.14, 42.7], [5.05, 7.14, 42.7], [1.22, 5.1, 42.06], [3.77, 5.11, 42.14], [1.22, 7.14, 40.53], [3.77, 7.14, 40.51], [2.5, 5.11, 39.8], [5.03, 5.11, 39.8], [2.5, 7.14, 38.32], [5.03, 7.15, 38.32], [1.22, 5.11, 37.58], [3.76, 5.11, 37.56], [1.22, 7.15, 36.1], [3.76, 7.15, 36.09], [2.49, 5.11, 35.33], [5.04, 5.11, 35.33], [2.48, 7.14, 33.86], [5.03, 7.15, 33.88], [1.22, 5.11, 33.11], [3.76, 5.11, 33.08], [1.18, 7.13, 31.63], [3.75, 7.15, 31.59], [2.48, 5.14, 30.87], [5.05, 5.07, 30.87], [2.49, 11.22, 42.7], [5.05, 11.22, 42.7], [1.22, 9.18, 42.06], [3.77, 9.18, 42.14], [1.22, 11.22, 40.53], [3.77, 11.22, 40.51], [2.5, 9.18, 39.8], [5.03, 9.18, 39.8], [2.5, 11.22, 38.32], [5.03, 11.22, 38.32], [1.22, 9.18, 37.58], [3.76, 9.18, 37.56], [1.22, 11.22, 36.1], [3.76, 11.22, 36.09], [2.49, 9.18, 35.32], [5.04, 9.18, 35.33], [2.48, 11.22, 33.85], [5.02, 11.22, 33.91], [1.2, 9.18, 33.11], [3.77, 9.18, 33.08], [1.14, 11.22, 31.65], [3.76, 11.23, 31.61], [2.47, 9.2, 30.91], [5.01, 9.18, 30.87], [2.49, 15.29, 42.7], [5.05, 15.29, 42.7], [1.22, 13.26, 42.06], [3.77, 13.26, 42.14], [1.22, 15.3, 40.53], [3.77, 15.29, 40.51], [2.5, 13.26, 39.8], [5.03, 13.26, 39.8], [2.5, 15.3, 38.32], [5.03, 15.3, 38.32], [1.22, 13.26, 37.58], [3.76, 13.26, 37.56], [1.22, 15.3, 36.1], [3.76, 15.3, 36.09], [2.49, 13.26, 35.32], [5.04, 13.26, 35.34], [2.49, 15.31, 33.88], [5.04, 15.29, 33.88], [1.21, 13.26, 33.11], [3.75, 13.26, 33.1], [1.22, 15.3, 31.63], [3.76, 15.29, 31.64], [2.47, 13.25, 30.87], [5.03, 13.29, 30.92], [2.49, 19.37, 42.7], [5.05, 19.37, 42.7], [1.22, 17.33, 42.06], [3.77, 17.33, 42.14], [1.22, 19.37, 40.53], [3.77, 19.37, 40.51], [2.5, 17.33, 39.8], [5.03, 17.33, 39.8], [2.5, 19.37, 38.32], [5.03, 19.37, 38.32], [1.22, 17.33, 37.58], [3.76, 17.33, 37.56], [1.22, 19.37, 36.1], [3.76, 19.37, 36.09], [2.49, 17.33, 35.34], [5.04, 17.34, 35.32], [2.51, 19.37, 33.91], [5.05, 19.38, 33.85], [1.23, 17.34, 33.1], [3.78, 17.34, 33.1], [1.3, 19.37, 31.65], [3.76, 19.36, 31.61], [2.5, 17.3, 30.92], [5.07, 17.34, 30.86]], "relaxed_positions_A": [[4.74, 1.58, 7.7], [2.9, 8.61, 7.7], [0.4, 5.96, 7.97], [2.15, 4.23, 7.97], [3.82, 20.38, 9.18], [1.52, 7.64, 9.37], [1.03, 2.56, 9.37], [3.82, 5.1, 9.58], [0.41, 9.31, 10.78], [2.15, 0.88, 10.77], [4.72, 3.49, 11.05], [2.92, 6.7, 11.05], [0.36, 6.69, 13.68], [2.18, 3.5, 13.68], [4.69, 0.87, 13.91], [2.95, 9.32, 13.91], [1.27, 5.09, 15.16], [3.6, 2.55, 15.34], [4.04, 7.64, 15.34], [1.27, 0.0, 15.51], [4.69, 4.22, 16.76], [2.95, 5.97, 16.76], [0.36, 8.6, 17.0], [2.18, 1.59, 17.0], [4.73, 1.59, 19.6], [2.91, 8.6, 19.6], [0.4, 5.97, 19.83], [2.15, 4.22, 19.83], [3.82, 0.0, 21.08], [1.5, 7.64, 21.26], [1.05, 2.55, 21.26], [3.82, 5.09, 21.43], [0.4, 9.32, 22.68], [2.15, 0.87, 22.68], [4.73, 3.5, 22.92], [2.91, 6.69, 22.92], [0.31, 6.69, 25.38], [2.21, 3.52, 25.37], [4.63, 0.83, 25.62], [2.97, 9.37, 25.63], [1.26, 5.1, 26.84], [3.6, 2.55, 27.05], [4.01, 7.65, 27.05], [1.18, 20.31, 27.23], [4.7, 4.27, 28.5], [2.9, 5.93, 28.5], [0.53, 8.5, 28.64], [1.97, 1.72, 28.64], [4.74, 11.77, 7.7], [2.9, 18.8, 7.7], [0.4, 16.15, 7.97], [2.15, 14.42, 7.97], [3.82, 10.19, 9.18], [1.52, 17.83, 9.37], [1.03, 12.75, 9.37], [3.82, 15.28, 9.58], [0.41, 19.5, 10.78], [2.15, 11.07, 10.77], [4.72, 13.68, 11.05], [2.92, 16.89, 11.05], [0.36, 16.88, 13.68], [2.18, 13.69, 13.68], [4.69, 11.06, 13.91], [2.95, 19.51, 13.91], [1.27, 15.28, 15.16], [3.6, 12.74, 15.34], [4.04, 17.83, 15.34], [1.27, 10.19, 15.51], [4.69, 14.41, 16.76], [2.95, 16.16, 16.76], [0.36, 18.79, 17.0], [2.18, 11.78, 17.0], [4.73, 11.78, 19.6], [2.91, 18.79, 19.6], [0.4, 16.16, 19.83], [2.15, 14.41, 19.83], [3.82, 10.19, 21.08], [1.5, 17.83, 21.26], [1.05, 12.74, 21.26], [3.82, 15.28, 21.43], [0.4, 19.51, 22.68], [2.15, 11.06, 22.68], [4.73, 13.69, 22.92], [2.91, 16.88, 22.92], [0.41, 16.92, 25.68], [2.1, 13.68, 25.67], [4.72, 11.11, 25.63], [2.88, 19.48, 25.63], [1.25, 15.29, 27.19], [3.67, 12.71, 27.19], [3.92, 17.88, 27.19], [1.32, 10.28, 27.23], [4.65, 14.38, 28.76], [2.94, 16.21, 28.76], [5.03, 19.11, 29.02], [2.55, 11.5, 29.0], [2.5, 3.06, 42.8], [5.06, 3.06, 42.81], [1.23, 1.02, 42.17], [3.78, 1.02, 42.24], [1.23, 3.06, 40.63], [3.78, 3.06, 40.62], [2.51, 1.03, 39.9], [5.04, 1.03, 39.9], [2.5, 3.06, 38.42], [5.04, 3.06, 38.42], [1.23, 1.03, 37.68], [3.77, 1.03, 37.66], [1.23, 3.07, 36.21], [3.77, 3.07, 36.19], [2.49, 1.03, 35.41], [5.04, 1.02, 35.39], [2.52, 3.07, 33.97], [5.05, 3.07, 33.94], [1.24, 1.04, 33.19], [3.75, 1.03, 33.12], [1.28, 3.08, 31.69], [3.79, 3.06, 31.66], [2.54, 1.04, 30.88], [5.08, 1.02, 30.99], [2.5, 7.14, 42.8], [5.06, 7.14, 42.81], [1.23, 5.1, 42.17], [3.78, 5.1, 42.24], [1.23, 7.14, 40.63], [3.78, 7.14, 40.62], [2.51, 5.1, 39.9], [5.04, 5.1, 39.9], [2.5, 7.14, 38.42], [5.04, 7.14, 38.42], [1.23, 5.1, 37.68], [3.77, 5.1, 37.66], [1.23, 7.14, 36.21], [3.77, 7.14, 36.19], [2.5, 5.11, 35.39], [5.04, 5.1, 35.39], [2.5, 7.14, 33.94], [5.03, 7.13, 33.97], [1.23, 5.1, 33.17], [3.77, 5.1, 33.09], [1.17, 7.12, 31.69], [3.75, 7.15, 31.66], [2.5, 5.15, 30.86], [5.06, 5.05, 30.86], [2.5, 11.21, 42.8], [5.06, 11.21, 42.81], [1.23, 9.17, 42.17], [3.78, 9.18, 42.24], [1.23, 11.22, 40.63], [3.78, 11.21, 40.62], [2.51, 9.18, 39.9], [5.04, 9.18, 39.9], [2.5, 11.22, 38.42], [5.04, 11.22, 38.42], [1.23, 9.18, 37.68], [3.77, 9.18, 37.66], [1.23, 11.22, 36.21], [3.77, 11.22, 36.19], [2.51, 9.18, 35.39], [5.05, 9.17, 35.41], [2.48, 11.21, 33.91], [5.01, 11.22, 33.99], [1.21, 9.17, 33.19], [3.79, 9.18, 33.12], [1.1, 11.21, 31.7], [3.74, 11.23, 31.64], [2.47, 9.19, 31.0], [5.01, 9.17, 30.88], [2.5, 15.29, 42.8], [5.06, 15.29, 42.81], [1.23, 13.25, 42.17], [3.78, 13.25, 42.24], [1.23, 15.29, 40.63], [3.78, 15.29, 40.62], [2.51, 13.25, 39.9], [5.04, 13.25, 39.9], [2.5, 15.29, 38.42], [5.04, 15.29, 38.42], [1.23, 13.25, 37.68], [3.77, 13.25, 37.66], [1.23, 15.29, 36.21], [3.77, 15.29, 36.19], [2.49, 13.25, 35.38], [5.04, 13.26, 35.41], [2.5, 15.29, 33.96], [5.05, 15.29, 33.96], [1.2, 13.25, 33.15], [3.76, 13.25, 33.13], [1.23, 15.29, 31.69], [3.77, 15.29, 31.7], [2.44, 13.23, 30.91], [5.0, 13.3, 30.9], [2.5, 19.36, 42.8], [5.06, 19.36, 42.81], [1.23, 17.33, 42.17], [3.78, 17.33, 42.24], [1.23, 19.37, 40.63], [3.78, 19.37, 40.62], [2.51, 17.33, 39.9], [5.04, 17.33, 39.9], [2.5, 19.37, 38.42], [5.04, 19.37, 38.42], [1.23, 17.33, 37.68], [3.77, 17.33, 37.66], [1.23, 19.37, 36.21], [3.77, 19.37, 36.19], [2.5, 17.33, 35.41], [5.06, 17.34, 35.38], [2.53, 19.37, 33.99], [5.07, 19.37, 33.91], [1.26, 17.34, 33.15], [3.79, 17.34, 33.13], [1.35, 19.38, 31.7], [3.81, 19.35, 31.64], [2.55, 17.28, 30.89], [5.11, 17.35, 30.91]], "largest_force_eV_per_A": 0.058}, "run_times": ["structure search with the learned potential PET-MAD and D3 (216 atoms): 347 s on 16 vCPUs (AMD EPYC).", "r²SCAN+rVV10 potentials and edges of a bulk crystal in our DFT code (24 atoms): 32 s on 16 vCPUs (Intel Xeon).", "HSE06 band edges of a bulk crystal in our DFT code (24 atoms): 33 s on 60 vCPUs (Intel Xeon).", "r²SCAN+rVV10 relaxation of a slab in our DFT code, 5 runs (96 to 216 atoms): 189 to 1,940 s each on 16 vCPUs (Intel Xeon).", "r²SCAN+rVV10 single point of a slab in our DFT code, 2 runs (216 atoms): 355 to 379 s each on 60 vCPUs (Intel Xeon).", "r²SCAN+rVV10 single point of a slab in our DFT code, 3 runs (96 to 120 atoms): 227 to 277 s each on 16 vCPUs (Intel Xeon)."]}